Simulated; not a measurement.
{"material": "Fm-3m TaN(100) on I-42d AgInTe₂(001)", "family": "metals on semiconductors and insulators", "design": {"substrate": "AgInTe2", "film": "TaN Fm-3m", "fit": 1}, "method": "One abrupt interface between two stoichiometric slabs in vacuum, at 0 K, with the film strained to the substrate. Indices are on the axes of each space group's standard setting. Each crystal was relaxed beforehand in r²SCAN+rVV10 in VASP. The learned potential PET-MAD ranked its faces and endings, and with D3 chose the arrangement, and but for magnetic metals and some other magnets set the film's thinning and inner displacements and each slab's far face, which DFT holds as they are. r²SCAN+rVV10 in our DFT code (PAW, 480 eV, dipole correction) relaxed up to 6 Å on each side of the interface, and the same atoms of each slab alone, for up to three pairs of endings. The values are those of the pair with the highest work of separation less the cost of its two cuts, which is the potential's less what the bare slabs gain in DFT. Band edges are those of the unstrained bulk crystals in HSE06, plus any spin–orbit shift from r²SCAN in VASP, lined up by the atoms' potentials in each slab's middle, and followed to the interface along any field there.", "check_against_measurements": {"summary": "The barriers were compared with published measurements on 249 pairs, whatever face was measured and with a pair's two barriers related by its measured gap, and were 0.45 eV off for electrons and 0.53 for holes (root mean square), with the largest misses on wide gaps. Their differences between two substrates under one metal beat predicting none, though for electrons only narrowly without the gaps of over 5 eV, but those between two metals on one substrate didn't: they were 0.44 eV off against 0.38, though 70% of those measured at 0.2 eV or more had the right sign. The works were compared with those of 62 pairs, mostly from liquid drops on ceramics or glass and then raised by 28% (the median by which the solid metals' calculated surface energies exceed their liquids' measured surface tensions), and were 0.76 J/m² too high on average, most of all on nitrides, SiC and diamond, and their differences were worse than predicting none (1.04 against 0.54 J/m²). The dipole is unchecked. Where two metals' barriers were calculated to differ by 0.65 eV or more, the measured difference was typically a third of that, so a ranking of metals is the calculation's, and may not hold in real contacts. The 25 electron barriers that were calculated at 0.6 eV or less, with 1.5 eV or more for holes, were 0.5 eV too low on average. About a fifth of the library was added after this comparison: most of its magnets, ordered alloys and semimetals, every crystal of over 24 atoms, and those with Pr, Nd or a noble gas. Eleven electron barriers with those metals, seven of them Cr's, were then 0.77 eV off, or 0.43 without Cr on BN, which was 2.2 eV too low. Three more were stopped unfinished.", "properties": {"electron barrier": {"bar": "missed, with an error in a change of substrate of 0.63 eV, against a bar of 0.40 and 1.31 for predicting no change", "least_change_taken_as_resolved": "0.65 eV"}, "hole barrier": {"bar": "missed, with an error in a change of substrate of 0.80 eV, against a bar of 0.40 and 1.71 for predicting no change", "least_change_taken_as_resolved": "0.8 eV"}}, "failed": {"a barrier's change between two metals on one substrate": "an error of 0.44 eV, against a bar of 0.40 and 0.38 for predicting no change", "work of separation": "an error in a change of 1.04 J/m², against a bar of 0.45 and 0.54 for predicting no change"}}, "known_limit": "Against measurements of liquid metals on crystals with a gap, this method's works of separation did worse than predicting no change. They are those of ideal, clean faces, and can be many times the measured ones, above all on diamond, SiC and nitrides. Our DFT code often warns that a k-mesh, which is shifted off Γ, lacks the crystal's symmetry. For 107 bulk crystals with that warning, the HSE06 gaps were within 0.1 eV of VASP's. Its effect on the slabs is untested.", "warnings": ["Nothing tests how far the two crystals would react in time, or whether this interface could be grown. Other faces, endings or oxygen contents can give very different values."], "caution": "Some of these results are doubtful; see the notes after them.", "substrate": {"formula": "AgInTe2", "space_group": "I-42d", "lattice_lengths_A": [6.496, 6.496, 12.691], "face": "(001)", "cells_in_the_ending": 1, "outer_planes_before_relaxing": "Te, AgIn at 1.6 Å (the cut goes through a plane of Te₂, and leaves it partly filled, with Te)", "on_the_relaxed_bare_face": "each element's outermost atom lies at a depth of 0.0 Å for Te, 1.7 Å for In and 2.2 Å for Ag", "hse06_gap_eV": 0.8, "r2scan_rvv10_gap_without_spin_orbit_coupling_eV": 0.55, "spin_orbit_coupling_included": true, "bare_ionisation_energy_eV": 5.48, "bare_electron_affinity_eV": 4.68}, "film": {"formula": "TaN", "space_group": "Fm-3m", "lattice_lengths_A": [4.389, 4.389, 4.389], "face": "(100)", "cells_in_the_ending": 1, "outer_planes_before_relaxing": "TaN, TaN at 2.2 Å", "on_the_relaxed_bare_face": "each element's outermost atom lies at a depth of 0.0 Å for N and 0.4 Å for Ta", "note": "The lattice lengths are the unstrained crystal's, and the bare levels the strained film's.", "bare_work_function_eV": 3.14}, "fit": "9 cells of TaN(100) on 2 of AgInTe₂(001), with [01-1] along [110], in 84.4 Å² and 164 atoms; the film is strained by −1.3% and −1.3% in the plane and +0.9% along its normal", "values": {"electron_barrier_eV": 0.74, "hole_barrier_eV": 0.05, "work_of_separation_J_per_m2": 1.0, "shortest_distance_across_A": 2.79, "interface_dipole_eV": -2.29}, "standard_errors": {"electron_barrier_eV": 0.2, "hole_barrier_eV": 0.2, "interface_dipole_eV": 0.2}, "definitions": {"electron_barrier_eV": "The substrate's conduction edge less the Fermi level.", "hole_barrier_eV": "The Fermi level less the substrate's valence edge.", "work_of_separation_J_per_m2": "The energy to part the interface into two relaxed slabs, with the film still strained.", "shortest_distance_across_A": "The shortest distance between an atom of the substrate and one of the film.", "interface_dipole_eV": "How far joining raises the film's levels against the substrate's, from where a common vacuum level puts them.", "standard_errors": "Rough allowances for tied endings, a field in a slab, charge in r²SCAN's bands or a semimetal's gap on the k-mesh. They aren't statistical, and leave out the method's own error."}, "search": ["the learned potential PET-MAD, with D3's dispersion, relaxed 32 placings, and has a work of separation of 0.78 J/m² for this one", "AgInTe₂ ends, before relaxing and in one cell of its face, in Te, AgIn at 1.6 Å (the cut goes through a plane of Te₂, and leaves it partly filled, with Te)", "TaN ends, before relaxing and in one cell of its face, in TaN, TaN at 2.2 Å"], "other_endings": [], "bonding": "shortest distance across 2.79 Å (Ta–Te, the film's atom first); contacts within 1.17 times their covalent radii and 0.7 Å of both atoms' shortest: Ta–Te 3.6 per nm² at 2.79–2.97 Å, Ta–In 2.4 per nm² at 2.93–2.96 Å", "structure": {"cell_A": [[6.496, 6.496, 0.0], [-6.496, 6.496, 0.0], [0.0, 0.0, 50.4]], "symbols": "Te Ag In Te Te Ag In Te Te Ag In Te Te Ag In Te Te Ag In Te Te Ag In Te Te Ag In Te Te Ag In Te Te Ag In Te Te Ag In Te Te Ag In Te Te Ag In Te Te Ag In Te Te Ag In Te Ta N Ta N Ta N Ta N Ta N Ta N Ta N Ta N Ta N Ta N Ta N Ta N Ta N Ta N Ta N Ta N Ta N Ta N Ta N Ta N Ta N Ta N Ta N Ta N Ta N Ta N Ta N Ta N Ta N Ta N Ta N Ta N Ta N Ta N Ta N Ta N Ta N Ta N Ta N Ta N Ta N Ta N Ta N Ta N Ta N Ta N Ta N Ta N Ta N Ta N Ta N Ta N Ta N Ta N", "substrate_atoms": 56, "positions_from_the_learned_potential_A": [[4.59, 5.43, 7.32], [-2.35, 10.09, 9.18], [5.99, 6.09, 9.48], [1.65, 4.73, 10.62], [-1.73, 8.14, 10.94], [3.06, 6.34, 12.38], [0.05, 9.76, 12.41], [4.87, 4.9, 13.97], [-4.87, 8.09, 13.97], [0.0, 0.0, 15.56], [3.25, 3.25, 15.56], [-1.6, 8.12, 17.15], [1.6, 4.87, 17.15], [0.0, 3.25, 18.73], [-3.25, 6.5, 18.73], [1.62, 1.65, 20.32], [-1.62, 11.34, 20.32], [3.25, 3.25, 21.91], [0.0, 0.0, 21.91], [1.65, 4.87, 23.49], [-1.65, 8.12, 23.49], [-3.37, 6.69, 25.16], [0.11, 3.14, 25.03], [4.69, 4.93, 26.75], [1.57, 1.66, 26.97], [0.43, 12.34, 28.06], [3.18, 3.39, 28.71], [1.12, 5.44, 28.84], [-1.9, 5.43, 7.32], [-2.35, 3.6, 9.18], [-0.51, 6.09, 9.48], [1.65, 11.23, 10.62], [4.76, 8.14, 10.94], [-3.43, 6.34, 12.38], [0.05, 3.26, 12.41], [-1.62, 4.9, 13.97], [1.62, 8.09, 13.97], [0.0, 6.5, 15.56], [3.25, 9.74, 15.56], [-1.6, 1.62, 17.15], [1.6, 11.37, 17.15], [0.0, 9.74, 18.73], [3.25, 6.5, 18.73], [1.62, 8.15, 20.32], [-1.62, 4.84, 20.32], [-3.25, 3.25, 21.91], [0.0, 6.5, 21.91], [-4.84, 4.87, 23.49], [4.84, 8.12, 23.49], [3.1, 6.66, 25.15], [-0.09, 9.87, 25.11], [-2.07, 4.34, 26.32], [1.47, 8.29, 26.69], [-0.54, 6.56, 26.4], [-1.07, 3.45, 28.83], [2.26, 10.69, 29.23], [3.29, 9.62, 42.71], [1.13, 9.62, 43.08], [1.15, 9.64, 40.78], [3.32, 9.64, 40.51], [3.28, 9.62, 38.28], [1.11, 9.62, 38.52], [1.08, 9.57, 36.29], [3.24, 9.67, 36.03], [3.23, 9.68, 33.83], [1.07, 9.55, 34.05], [1.19, 9.69, 31.74], [3.41, 9.54, 31.72], [-1.04, 5.29, 42.71], [-3.2, 5.29, 43.08], [-3.18, 5.31, 40.78], [-1.01, 5.31, 40.51], [-1.05, 5.29, 38.28], [-3.22, 5.29, 38.52], [-3.18, 5.35, 36.29], [-1.02, 5.31, 35.98], [-1.0, 5.28, 33.75], [-3.16, 5.35, 34.04], [-3.22, 5.3, 31.74], [-1.05, 5.29, 31.53], [1.13, 7.46, 42.71], [-1.04, 7.46, 43.08], [-1.01, 7.47, 40.78], [1.15, 7.48, 40.51], [1.12, 7.46, 38.28], [-1.06, 7.46, 38.52], [-0.98, 7.47, 36.29], [1.2, 7.41, 35.98], [1.18, 7.41, 33.76], [-0.98, 7.46, 34.02], [-1.0, 7.47, 31.8], [1.18, 7.52, 31.52], [5.46, 7.46, 42.71], [3.29, 7.46, 43.08], [3.32, 7.47, 40.78], [5.48, 7.48, 40.51], [5.45, 7.46, 38.28], [3.28, 7.46, 38.52], [3.36, 7.48, 36.3], [-0.96, 0.98, 35.99], [-0.98, 0.99, 33.79], [3.36, 7.52, 34.05], [3.33, 7.38, 31.84], [5.49, 7.42, 31.53], [1.13, 3.13, 42.71], [-1.04, 3.13, 43.08], [-1.01, 3.14, 40.78], [1.15, 3.14, 40.51], [1.12, 3.13, 38.28], [-1.06, 3.12, 38.52], [-1.06, 3.14, 36.29], [1.09, 3.09, 35.97], [1.09, 3.12, 33.74], [-1.11, 3.14, 34.05], [-0.94, 3.07, 31.74], [1.21, 3.12, 31.46], [3.29, 5.29, 42.71], [1.13, 5.29, 43.08], [1.15, 5.31, 40.78], [3.32, 5.31, 40.51], [3.28, 5.29, 38.28], [1.11, 5.29, 38.52], [1.15, 5.25, 36.29], [3.3, 5.33, 35.97], [3.29, 5.32, 33.74], [1.14, 5.26, 34.05], [1.16, 5.31, 31.6], [3.34, 5.26, 31.44], [1.13, 11.79, 42.71], [-1.04, 11.79, 43.08], [-1.01, 11.81, 40.78], [1.15, 11.81, 40.51], [1.12, 11.79, 38.28], [-1.06, 11.79, 38.52], [-1.04, 11.8, 36.29], [1.13, 11.74, 36.01], [1.18, 11.72, 33.81], [-1.01, 11.81, 34.04], [-1.05, 11.79, 31.83], [1.07, 11.88, 31.65], [-3.2, 7.46, 42.71], [-5.37, 7.46, 43.08], [-5.34, 7.47, 40.78], [-3.18, 7.48, 40.51], [-3.21, 7.46, 38.28], [-5.39, 7.46, 38.52], [-5.29, 7.43, 36.29], [-3.13, 7.52, 35.96], [-3.15, 7.5, 33.74], [-5.3, 7.41, 34.03], [-5.33, 7.5, 31.82], [-3.16, 7.43, 31.44], [-1.04, 9.62, 42.71], [-3.2, 9.62, 43.08], [-3.18, 9.64, 40.78], [-1.01, 9.64, 40.51], [-1.05, 9.62, 38.28], [-3.22, 9.62, 38.52], [-3.24, 9.66, 36.28], [-1.09, 9.64, 35.97], [-1.07, 9.62, 33.74], [-3.25, 9.66, 34.02], [-3.12, 9.58, 31.65], [-0.95, 9.63, 31.45]], "relaxed_positions_A": [[4.59, 5.43, 7.32], [-2.35, 10.09, 9.18], [5.99, 6.09, 9.48], [1.65, 4.73, 10.62], [-1.73, 8.14, 10.94], [3.06, 6.34, 12.38], [0.05, 9.76, 12.41], [4.87, 4.9, 13.97], [-4.87, 8.09, 13.97], [0.0, 0.0, 15.56], [3.25, 3.25, 15.56], [-1.6, 8.12, 17.15], [1.6, 4.87, 17.15], [0.0, 3.25, 18.73], [-3.25, 6.5, 18.73], [1.62, 1.65, 20.32], [-1.62, 11.34, 20.32], [3.25, 3.25, 21.91], [0.0, 0.0, 21.91], [1.65, 4.87, 23.49], [-1.65, 8.12, 23.49], [-3.37, 6.62, 25.11], [0.11, 3.15, 25.06], [4.68, 4.99, 26.75], [1.64, 1.63, 26.93], [0.42, 12.38, 28.07], [3.26, 3.35, 28.68], [1.23, 5.42, 28.91], [-1.9, 5.43, 7.32], [-2.35, 3.6, 9.18], [-0.51, 6.09, 9.48], [1.65, 11.23, 10.62], [4.76, 8.14, 10.94], [-3.43, 6.34, 12.38], [0.05, 3.26, 12.41], [-1.62, 4.9, 13.97], [1.62, 8.09, 13.97], [0.0, 6.5, 15.56], [3.25, 9.74, 15.56], [-1.6, 1.62, 17.15], [1.6, 11.37, 17.15], [0.0, 9.74, 18.73], [3.25, 6.5, 18.73], [1.62, 8.15, 20.32], [-1.62, 4.84, 20.32], [-3.25, 3.25, 21.91], [0.0, 6.5, 21.91], [-4.84, 4.87, 23.49], [4.84, 8.12, 23.49], [3.04, 6.71, 25.16], [-0.09, 9.89, 25.13], [-2.09, 4.24, 26.39], [1.33, 8.2, 26.73], [-0.7, 6.54, 26.21], [-0.99, 3.5, 28.89], [2.24, 10.72, 29.23], [3.1, 9.5, 42.81], [0.93, 9.5, 43.18], [0.96, 9.52, 40.88], [3.12, 9.52, 40.61], [3.09, 9.5, 38.37], [0.91, 9.5, 38.62], [1.24, 9.51, 36.41], [3.41, 9.52, 36.12], [3.32, 9.51, 33.87], [1.16, 9.46, 34.19], [1.3, 9.65, 31.76], [3.43, 9.5, 31.74], [-1.23, 5.17, 42.81], [-3.4, 5.17, 43.18], [-3.37, 5.19, 40.88], [-1.21, 5.19, 40.61], [-1.24, 5.17, 38.37], [-3.42, 5.17, 38.62], [-3.07, 5.21, 36.4], [-0.91, 5.18, 36.08], [-0.96, 5.14, 33.79], [-3.09, 5.2, 34.09], [-3.11, 5.26, 31.77], [-0.92, 5.2, 31.57], [0.93, 7.33, 42.81], [-1.23, 7.33, 43.18], [-1.21, 7.35, 40.88], [0.96, 7.35, 40.61], [0.92, 7.33, 38.37], [-1.25, 7.33, 38.62], [-0.92, 7.35, 36.4], [1.25, 7.34, 36.1], [1.2, 7.38, 33.82], [-0.97, 7.32, 34.06], [-0.89, 7.36, 31.87], [1.26, 7.4, 31.63], [5.26, 7.33, 42.81], [3.1, 7.33, 43.18], [3.12, 7.35, 40.88], [5.29, 7.35, 40.61], [5.25, 7.33, 38.37], [3.08, 7.33, 38.62], [3.43, 7.33, 36.41], [-0.91, 0.85, 36.06], [-0.95, 0.91, 33.81], [3.37, 7.33, 34.09], [3.4, 7.29, 31.9], [5.58, 7.36, 31.54], [0.93, 3.0, 42.81], [-1.23, 3.0, 43.18], [-1.21, 3.02, 40.88], [0.96, 3.02, 40.61], [0.92, 3.0, 38.37], [-1.25, 3.0, 38.62], [-0.9, 3.01, 36.41], [1.25, 3.01, 36.05], [1.19, 3.05, 33.77], [-0.98, 3.03, 34.13], [-0.94, 3.01, 31.78], [1.25, 3.01, 31.5], [3.1, 5.17, 42.81], [0.93, 5.17, 43.18], [0.96, 5.19, 40.88], [3.12, 5.19, 40.61], [3.09, 5.17, 38.37], [0.91, 5.17, 38.62], [1.26, 5.18, 36.39], [3.42, 5.18, 36.05], [3.33, 5.15, 33.76], [1.2, 5.21, 34.13], [1.27, 5.17, 31.69], [3.42, 5.17, 31.48], [0.93, 11.66, 42.81], [-1.23, 11.67, 43.18], [-1.21, 11.68, 40.88], [0.96, 11.68, 40.61], [0.92, 11.66, 38.37], [-1.25, 11.66, 38.62], [-0.92, 11.69, 36.4], [1.24, 11.68, 36.1], [1.25, 11.57, 33.86], [-0.95, 11.7, 34.03], [-0.97, 11.72, 31.86], [1.17, 11.79, 31.73], [-3.4, 7.33, 42.81], [-5.56, 7.33, 43.18], [-5.54, 7.35, 40.88], [-3.37, 7.35, 40.61], [-3.41, 7.33, 38.37], [-5.58, 7.33, 38.62], [-5.23, 7.35, 36.41], [-3.09, 7.35, 36.03], [-3.14, 7.39, 33.75], [-5.29, 7.31, 34.03], [-5.22, 7.4, 31.85], [-3.07, 7.37, 31.43], [-1.23, 9.5, 42.81], [-3.4, 9.5, 43.18], [-3.37, 9.52, 40.88], [-1.21, 9.52, 40.61], [-1.24, 9.5, 38.37], [-3.42, 9.5, 38.62], [-3.08, 9.51, 36.39], [-0.93, 9.52, 36.06], [-0.99, 9.51, 33.76], [-3.12, 9.52, 34.16], [-3.04, 9.5, 31.61], [-0.87, 9.54, 31.49]], "largest_force_eV_per_A": 0.075}, "notes_on_the_results": {"warnings": ["AgInTe₂'s bare levels, and so the dipole, are those of its partly filled plane, and may be far from a real surface's. So may the line-up, where the crystals hardly bond.", "The Fermi level has reached r²SCAN's own valence band, whose carriers hold it back, so the barriers are less sure. The edges are read just behind the relaxed atoms.", "The joined cell has rearranged, moving an atom of In in AgInTe₂ by 2.4 Å, and another search could end elsewhere.", "Alone, the slab of AgInTe₂ has rearranged, moving an atom of Ag by 4.2 Å. Its bare levels are that slab's, and the work is measured against it."]}, "run_times": ["structure search with the learned potential PET-MAD and D3 (164 atoms): 239 s on 16 vCPUs (AMD EPYC).", "r²SCAN+rVV10 potentials and edges of a bulk crystal in our DFT code (8 atoms): 6 s on 16 vCPUs (AMD EPYC).", "HSE06 band edges of a bulk crystal in our DFT code (8 atoms): 16 s on 16 vCPUs (AMD EPYC).", "r²SCAN+rVV10 relaxation of a slab in our DFT code, 4 runs (56 to 164 atoms): 60 to 2,911 s each on 16 vCPUs (AMD EPYC, Intel Xeon).", "r²SCAN+rVV10 single point of a slab in our DFT code (164 atoms): 200 s on 60 vCPUs (AMD EPYC).", "r²SCAN+rVV10 single point of a slab in our DFT code, 2 runs (56 to 108 atoms): 96 to 153 s each on 16 vCPUs (AMD EPYC)."]}